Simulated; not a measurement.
{"reaction": "Ir(EtCp)(cod) + N2H4 → Ir(NH2NH)(cod) + EtCpH", "what": "Protolysis in the gas: the NH2NH of N2H4 takes the place of EtCp on Ir, and that leaves with its H.", "abbreviations": {"EtCpH": "1-ethylcyclopentadiene, C7H10", "EtCp": "ethylcyclopentadienyl, C7H9", "cod": "1,5-cyclooctadiene, C8H12"}, "about": "One reaction of two uncharged molecules in the gas. The first is a precursor for atomic layer or chemical vapour deposition, a fragment of one or the product of its earlier exchanges, and the other a co-reactant, etchant, by-product or radical that it may meet. Such reactions run where doses overlap, and are only analogues of those on a surface. The reaction was listed by rule, so the same pair may react faster in another way, and its molecules may never have been made. Each is taken as a monomer, though some, such as BH3 and many of Al's, dimerise. Formulas show which atoms are joined, and no multiple bonds.", "method": {"program": "PySCF 2.15.1, in Gaussian basis sets with density fitting. Elements beyond Kr have scalar-relativistic core potentials, and lighter ones no relativity.", "search": "The learned potential OrbMol-v2 searched each molecule's shapes, conformers and spins. It sought the path from random guesses with the bonds half made, and by drawing the free molecules together, and followed each saddle down on both sides. Isomers of one complex are taken to interconvert freely.", "structures": "The lowest few forms of each molecule and the lowest path's saddles were relaxed in ωB97X-D3(BJ), in def2-TZVP with def2-SVP on C and H. So were that path's intermediates, and the reactants' complex and the deepest one where the potential binds them by over 34 kJ/mol, in one whole spin. That functional also gave the harmonic vibrations (by finite differences), the dipoles, the Mayer bond orders and the Hirshfeld charges, whose free atoms are spherical, spin-restricted Hartree–Fock ones.", "energies": "Single points on those structures in def2-TZVPD, with no counterpoise correction. ωB97M-V is the main method, and each molecule has the spin that is lowest in it. Open shells are unrestricted, and so is a singlet saddle, pair's complex or molecule with a partly filled d shell, where ωB97X-D3(BJ) finds that lower. Those states were tested for stability only in that functional, from which the others start. The d⁰ molecules of Cr, Ru and Os were tested too, unless a doubt says otherwise, but are taken as open shells only where all four functionals prefer that by 8 kJ/mol or more, since exact exchange favours it. Other singlet molecules are restricted and untested. r²SCAN has no exact exchange, and usually puts barriers too low. Spin–orbit coupling is left out, but for the levels of free O, OH and halogen atoms, which are from separate first-order PBE0 runs in our DFT code.", "thermal_terms": "Ideal gases at 1 bar, of rigid rotors with unscaled harmonic vibrations, each in one conformer. The entropy of modes under about 100 cm⁻¹ is damped by Grimme's formula. All the methods share these terms.", "rates": "Transition-state theory from the free reactants over each saddle, with Eckart's tunnelling. That is in series with their meeting, as hard spheres 5 Å across, and with the products' parting, by detailed balance with such a meeting (or for a single product, with its falling apart at kT/h). They're forward rates, in the limit of high pressure, with any complex in a steady state. An error of 10 kJ/mol changes one eightfold at 300 °C. The shared entropies' error can be tenfold too, and isn't in the spread."}, "known_errors": ["Against measurements on small molecules, ωB97M-V missed three of our five marks. Its reaction enthalpies are off by 7 kJ/mol on average (8%) in 27 cases with no transition metal, which passed, and by 20 (24%) in 14 with one, which missed. Its 16 rates of abstraction are off threefold on average, which passed. Its 12 other rates are off twentyfold, and their changes between like cases by 106%, which missed. The worst are its only two of transition metals: Ti(NMe2)4 with NH3 is ten million times too slow, for no known reason, and Fe(CO)4 with H2, which changes spin, 20,000 times too fast. Its 20 activation energies are off by 7 kJ/mol (42%), which missed. In that order CCSD(T), which lacks that Ti case, is off by 6%, 16%, elevenfold, eightfold and 21%. Four more cases have no calculated rate. Nearly all the rates are of silanes and germanes, and none is of Mo, W, Ru, Rh or Ir, nor of an exchange between centres, a silylation, an addition to an oxo or a transfer of O.", "In 47 random cases with a rate, most of them small, a separate search from other random starts gave one over ten times higher in 1 (2%), by 300,000 times, and over ten times lower in 2.", "DFT refines only the potential's lowest saddle for a stage, unless that fails. "], "molecules": {"Ir(EtCp)(cod)": {"spin": "singlet", "reacting_bonds": ["Ir–C 2.21 Å, order 0.43; summed over that group's 5 donor atoms, 1.95"], "charges_e": ["Ir +0.19"], "dipole_D": 1.19, "symmetry_number": 1}, "N2H4": {"spin": "singlet", "reacting_bonds": ["H–N 1.02 Å, order 0.99"], "dipole_D": 2.04, "symmetry_number": 2}, "Ir(NH2NH)(cod)": {"spin": "singlet", "reacting_bonds": ["Ir–N 2.01 Å, order 0.77; summed over that group's 2 donor atoms, 1.26"], "charges_e": ["Ir +0.14"], "dipole_D": 2.69, "symmetry_number": 1}, "EtCpH": {"spin": "singlet", "reacting_bonds": ["H–C 1.11 Å, order 0.92"], "dipole_D": 0.76, "symmetry_number": 1}}, "reaction_enthalpy_at_298_K_kJ_mol": {"ωB97M-V": 155.4, "PW6B95-D3(BJ)": 149.6, "PBE0-D3(BJ)": 148.2, "r²SCAN-D4": 128.5, "range": "26.9 kJ/mol, 18% of their mean size", "signs": "agree"}, "of_which_zero_point_kJ_mol": -4.0, "reaction_entropy_at_298_K_J_mol_K": 27.8, "ωB97M-V_reaction_free_energy_at_1_bar_kJ_mol": {"100 °C": 144.7, "200 °C": 141.4, "300 °C": 138.0, "400 °C": 134.6}, "paths": [{"whole_spin": "singlet", "tries": 232, "path": "The lowest found. A lower one may exist.", "stages": [{"saddle_between": "the reactants' complex and the products' complex, by descents on the potential, whose saddle is like this one", "imaginary_mode_cm-1": "689i", "enthalpy_over_the_free_reactants_at_298_K_kJ_mol": {"ωB97M-V": 136.6, "PW6B95-D3(BJ)": 129.4, "PBE0-D3(BJ)": 112.5, "r²SCAN-D4": 82.4, "range": "54.2 kJ/mol, 47% of their mean size", "signs": "agree"}, "of_which_zero_point_kJ_mol": -6.3, "entropy_at_298_K_J_mol_K": -176.7, "parting": ["Ir–C 2.26 Å, order 0.44; summed over that group's 5 donor atoms, 0.94", "H–N 1.55 Å, order 0.21"], "forming": ["Ir–N 2.05 Å, order 0.66; summed over that group's 2 donor atoms, 0.75", "H–C 1.22 Å, order 0.66"], "charge_on_the_first_reactants_atoms_e": 0.05, "structure_Å": "Ir 0.00 0.00 0.00; C 3.73 -3.17 2.30; H 4.12 -4.15 2.61; H 3.67 -3.16 1.20; H 4.47 -2.40 2.59; C 2.37 -2.89 2.93; H 2.45 -2.95 4.03; H 1.66 -3.69 2.65; C 1.77 -1.56 2.58; C 2.30 -0.58 1.79; H 3.27 -0.60 1.30; C 1.36 0.55 1.72; H 1.67 1.57 1.51; C 0.22 0.19 2.46; H -0.58 0.87 2.76; C 0.39 -1.18 2.95; H -0.04 -1.48 3.92; C -0.85 -0.37 -1.89; H -0.92 -1.44 -2.11; C -1.83 0.13 -0.98; H -2.54 -0.60 -0.57; C -2.40 1.54 -0.99; H -2.97 1.67 -0.06; H -3.12 1.65 -1.82; C -1.30 2.60 -1.07; H -1.64 3.53 -0.59; H -1.08 2.87 -2.12; C -0.02 2.13 -0.39; H 0.23 2.66 0.54; C 1.04 1.51 -1.09; H 2.05 1.62 -0.67; C 1.03 1.20 -2.57; H 1.89 0.54 -2.77; H 1.20 2.11 -3.16; C -0.26 0.48 -3.02; H -1.01 1.20 -3.38; H -0.03 -0.17 -3.88; N 0.38 -2.87 -0.11; H 1.28 -2.79 0.35; H 0.54 -2.57 -1.07; N -0.48 -1.92 0.54; H -1.43 -2.22 0.34; H -0.18 -1.80 2.06"}], "lowest_complexes_found": [{"what": "the products' complex", "enthalpy_over_the_free_reactants_at_298_K_kJ_mol": {"ωB97M-V": 72.6, "PW6B95-D3(BJ)": 77.3, "PBE0-D3(BJ)": 61.2, "r²SCAN-D4": 36.4, "range": "40.9 kJ/mol, 66% of their mean size", "signs": "agree"}, "entropy_at_298_K_J_mol_K": -191.4, "parting": ["Ir–C 2.16 Å, order 0.64; summed over that group's 5 donor atoms, 1.33", "H–N 2.63 Å, order 0.00"], "forming": ["Ir–N 2.05 Å, order 0.77; summed over that group's 2 donor atoms, 1.22", "H–C 1.10 Å, order 0.91"], "charge_on_the_first_reactants_atoms_e": -0.08}]}], "rates": {"°C": [100, 200, 300, 400], "log10_rate_constant_cm3_per_molecule_and_s": {"ωB97M-V": [-34.8, -30.6, -27.8, -25.8], "PW6B95-D3(BJ)": [-33.8, -29.8, -27.1, -25.2], "PBE0-D3(BJ)": [-31.4, -27.9, -25.6, -23.9], "r²SCAN-D4": [-27.2, -24.6, -22.8, -21.6], "range": [7.6, 6.0, 5.0, 4.2]}, "ωB97M-V_log10_chance_per_collision": [-25.4, -21.2, -18.5, -16.5], "ωB97M-V_limited_at_300_°C_by": "a saddle", "ωB97M-V_tunnelling_factor_at_the_highest_saddle": [1.0, 1.0, 1.0, 1.0]}, "run_times": ["search over shapes, conformers and spins, with the learned potential OrbMol-v2, 2 runs (26 to 37 atoms): 113 to 278 s each on 16 vCPUs (AMD EPYC, Intel Xeon).", "ωB97X-D3(BJ) relaxations and vibrations, and single points in four functionals, in PySCF (37 atoms): 11,325 s on 16 vCPUs (AMD EPYC).", "search over shapes, conformers and spins, with the learned potential OrbMol-v2, 2 runs (6 to 17 atoms): 16 to 39 s each on 4 vCPUs (AMD EPYC).", "ωB97X-D3(BJ) relaxations and vibrations, and single points in four functionals, in PySCF, 2 runs (6 to 17 atoms): 35 to 633 s each on 4 vCPUs (AMD EPYC).", "ωB97X-D3(BJ) relaxations and vibrations, and single points in four functionals, in PySCF (26 atoms): 4,569 s on 8 vCPUs (AMD EPYC).", "search for a reaction's path, with the learned potential OrbMol-v2 (43 atoms): 3,843 s on 16 vCPUs (AMD EPYC).", "ωB97X-D3(BJ) saddle search and vibrations, and single points in four functionals, in PySCF (43 atoms): 6,553 s on 32 vCPUs (AMD EPYC).", "ωB97X-D3(BJ) relaxation of a complex, its vibrations, and single points in four functionals, in PySCF (43 atoms): 7,557 s on 32 vCPUs (AMD EPYC).", "search for a reaction's path, with the learned potential OrbMol-v2 (43 atoms): 3,580 s on 32 vCPUs (AMD EPYC)."]}